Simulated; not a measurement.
{"formula": "CsRh3S5", "space_group": "C2/m", "property": "orbital make-up of the electronic states", "method": {"name": "r²SCAN, with Löwdin's projections of the states", "program": "our DFT code", "known_error": "In our tests on 61 crystals, our DFT code and VASP agreed within 0.05 eV on a centre and 1 point on a share nine times in ten, but another choice of orbitals often changes a share by 10 to 60% of itself, and typically moves a centre by 0.1 eV, or by 0.3 for an early metal's d and 0.7 for a metal's p."}, "notes": ["Our DFT code projects the states on free atoms' orbitals, made orthogonal by Löwdin's method, and our own script averages over energy, so counts and shares are approximate.", "A shell's centre is the mean energy of the middle 80% of its filled states, over all its element's atoms, and its marks are the means around their 10% and 90% points. Its count includes its share of the bonds, so a formally empty shell has one too.", "Energies are from the valence-band top, and states are counted down to −12 eV, or −17 for Cs 5p and S 3p. A shell may have gaps between its marks, so its centre is a mean and needn't be a level. Weight in a distant band can pull a mark far out, and the centre too.", "The shares of the highest filled and the lowest empty state are means over any states that are degenerate with them. Those within 0.3 eV can differ, since a flatter band nearby can outweigh that state.", "The rest of the states lies in shells that aren't named, such as most elements' outer s, or in no orbital, as between the atoms. Most metals' empty p shells aren't projected on, so their neighbours' counts and shares take in part of that weight.", "The empty d shell of Cs isn't projected on, so the other atoms' shares take in part of that weight.", "These states are calculated without spin–orbit coupling, which would split Cs 5p."], "caution": "The crystal's structure or ground state is in some doubt; see the notes after the results.", "values": {"filled_shells": {"Cs 5p": {"electrons_per_atom": 5.9, "centre_eV": -9.17, "lower_mark_eV": -10.0, "upper_mark_eV": -8.2}, "Rh 4d": {"electrons_per_atom": 7.8, "centre_eV": -2.89, "lower_mark_eV": -5.6, "upper_mark_eV": -0.9}, "S 3p": {"electrons_per_atom": 4.5, "centre_eV": -3.84, "lower_mark_eV": -6.1, "upper_mark_eV": -0.9}}, "shares_within_0.3_eV_of_the_valence_band_top_percent": {"Rh 4d": 55, "S 3p": 41, "the rest": 4}, "shares_within_0.3_eV_of_the_conduction_band_bottom_percent": {"Rh 4d": 55, "S 3p": 33, "the rest": 12}, "shares_of_the_highest_filled_state_percent": {"Rh 4d": 52, "S 3p": 44, "the rest": 3}, "shares_of_the_lowest_empty_state_percent": {"Rh 4d": 54, "S 3p": 36, "the rest": 11}}, "structure": {"cell": {"a": 19.404, "b": 3.573, "c": 12.285, "beta": 122.77}, "sites": [["Cs", "4i", 0.2464, 0, 0.3367], ["Rh", "2a", 0, 0, 0], ["Rh", "2c", 0, 0, 0.5], ["Rh", "4i", 0.3376, 0, 0.1121], ["Rh", "4i", 0.4853, 0, 0.7327], ["S", "4i", 0.0728, 0, 0.8926], ["S", "4i", 0.0837, 0, 0.4082], ["S", "4i", 0.2416, 0, 0.8904], ["S", "4i", 0.4236, 0, 0.8548], ["S", "4i", 0.4307, 0, 0.3522]], "relaxed_in": "r²SCAN", "starting_structure": "a guess, made by putting other elements into another crystal's structure, and relaxing or resizing it with learned potentials"}, "ground_state": {"method": "r²SCAN", "program": "our DFT code", "energy_above_hull_meV_per_atom": 0, "magnetic_order": "none"}, "notes_on_the_results": {"notes": ["The highest energy at which Cs 5p holds most of the states is −8.14 eV, and the next band begins 1.10 eV above that.", "The remaining notes are on the crystal's structure and ground state.", "In r²SCAN, a gap as narrow as this crystal's is often half the real one, or less."]}, "run_times": {"this_property": ["Our DFT code, r²SCAN single point with density of states (18 atoms, 9×9×9 k-mesh, 16×16×16 k-mesh for the density of states): 11 min on 16 vCPUs (Intel Xeon)."]}}